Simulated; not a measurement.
{"material": "Pmmn Ag₃Sn(001) on Fm-3m LaP(100)", "family": "metals on semiconductors and insulators", "design": {"substrate": "LaP", "film": "Ag3Sn", "fit": 1}, "method": "One abrupt interface between two stoichiometric slabs in vacuum, at 0 K, with the film strained to the substrate. Indices are on the axes of each space group's standard setting. Each crystal was relaxed beforehand in r²SCAN+rVV10 in VASP. The learned potential PET-MAD ranked its faces and endings, and with D3 chose the arrangement, and but for magnetic metals and some other magnets set the film's thinning and inner displacements and each slab's far face, which DFT holds as they are. r²SCAN+rVV10 in our DFT code (PAW, 480 eV, dipole correction) relaxed up to 6 Å on each side of the interface, and the same atoms of each slab alone, for up to three pairs of endings. The values are those of the pair with the highest work of separation less the cost of its two cuts, which is the potential's less what the bare slabs gain in DFT. Band edges are those of the unstrained bulk crystals in HSE06, plus any spin–orbit shift from r²SCAN in VASP, lined up by the atoms' potentials in each slab's middle, and followed to the interface along any field there.", "check_against_measurements": {"summary": "The barriers were compared with published measurements on 249 pairs, whatever face was measured and with a pair's two barriers related by its measured gap, and were 0.45 eV off for electrons and 0.53 for holes (root mean square), with the largest misses on wide gaps. Their differences between two substrates under one metal beat predicting none, though for electrons only narrowly without the gaps of over 5 eV, but those between two metals on one substrate didn't: they were 0.44 eV off against 0.38, though 70% of those measured at 0.2 eV or more had the right sign. The works were compared with those of 62 pairs, mostly from liquid drops on ceramics or glass and then raised by 28% (the median by which the solid metals' calculated surface energies exceed their liquids' measured surface tensions), and were 0.76 J/m² too high on average, most of all on nitrides, SiC and diamond, and their differences were worse than predicting none (1.04 against 0.54 J/m²). The dipole is unchecked. Where two metals' barriers were calculated to differ by 0.65 eV or more, the measured difference was typically a third of that, so a ranking of metals is the calculation's, and may not hold in real contacts. The 25 electron barriers that were calculated at 0.6 eV or less, with 1.5 eV or more for holes, were 0.5 eV too low on average. About a fifth of the library was added after this comparison: most of its magnets, ordered alloys and semimetals, every crystal of over 24 atoms, and those with Pr, Nd or a noble gas. Eleven electron barriers with those metals, seven of them Cr's, were then 0.77 eV off, or 0.43 without Cr on BN, which was 2.2 eV too low. Three more were stopped unfinished.", "properties": {"electron barrier": {"bar": "missed, with an error in a change of substrate of 0.63 eV, against a bar of 0.40 and 1.31 for predicting no change", "least_change_taken_as_resolved": "0.65 eV"}, "hole barrier": {"bar": "missed, with an error in a change of substrate of 0.80 eV, against a bar of 0.40 and 1.71 for predicting no change", "least_change_taken_as_resolved": "0.8 eV"}}, "failed": {"a barrier's change between two metals on one substrate": "an error of 0.44 eV, against a bar of 0.40 and 0.38 for predicting no change", "work of separation": "an error in a change of 1.04 J/m², against a bar of 0.45 and 0.54 for predicting no change"}}, "known_limit": "Against measurements of liquid metals on crystals with a gap, this method's works of separation did worse than predicting no change. They are those of ideal, clean faces, and can be many times the measured ones, above all on diamond, SiC and nitrides. Our DFT code often warns that a k-mesh, which is shifted off Γ, lacks the crystal's symmetry. For 107 bulk crystals with that warning, the HSE06 gaps were within 0.1 eV of VASP's. Its effect on the slabs is untested.", "warnings": ["Nothing tests how far the two crystals would react in time, or whether this interface could be grown. Other faces, endings or oxygen contents can give very different values."], "caution": "Some of these results are doubtful; see the notes after them.", "substrate": {"formula": "LaP", "space_group": "Fm-3m", "lattice_lengths_A": [6.05, 6.05, 6.05], "face": "(100)", "cells_in_the_ending": 1, "outer_planes_before_relaxing": "LaP, LaP at 3.0 Å", "on_the_relaxed_bare_face": "each element's outermost atom lies at a depth of 0.0 Å for P and 0.0 Å for La", "hse06_gap_eV": 0.07, "r2scan_rvv10_gap_without_spin_orbit_coupling_eV": 0.05, "spin_orbit_coupling_included": true, "bare_ionisation_energy_eV": 3.98, "bare_electron_affinity_eV": 3.9}, "film": {"formula": "Ag3Sn", "space_group": "Pmmn", "lattice_lengths_A": [4.764, 6.022, 5.165], "face": "(001)", "cells_in_the_ending": 1, "outer_planes_before_relaxing": "AgSn, Ag₂ at 0.9 Å, Ag₂ at 2.6 Å", "on_the_relaxed_bare_face": "each element's outermost atom lies at a depth of 0.0 Å for Sn and 0.3 Å for Ag", "note": "The lattice lengths are the unstrained crystal's, and the bare levels the strained film's.", "bare_work_function_eV": 4.44}, "fit": "4 cells of Ag₃Sn(001) on 6 of LaP(100), with [010] along [001], in 109.8 Å² and 192 atoms; the film is strained by +0.5% and −4.8% in the plane and +3.0% along its normal", "values": {"electron_barrier_eV": -0.37, "hole_barrier_eV": 0.44, "work_of_separation_J_per_m2": 1.12, "shortest_distance_across_A": 2.53, "interface_dipole_eV": 0.91}, "standard_errors": {"electron_barrier_eV": 0.37, "hole_barrier_eV": 0.37, "interface_dipole_eV": 0.37}, "definitions": {"electron_barrier_eV": "The substrate's conduction edge less the Fermi level.", "hole_barrier_eV": "The Fermi level less the substrate's valence edge.", "work_of_separation_J_per_m2": "The energy to part the interface into two relaxed slabs, with the film still strained.", "shortest_distance_across_A": "The shortest distance between an atom of the substrate and one of the film.", "interface_dipole_eV": "How far joining raises the film's levels against the substrate's, from where a common vacuum level puts them.", "standard_errors": "Rough allowances for tied endings, a field in a slab, charge in r²SCAN's bands or a semimetal's gap on the k-mesh. They aren't statistical, and leave out the method's own error."}, "search": ["the learned potential PET-MAD, with D3's dispersion, relaxed 32 placings, and has a work of separation of 1.12 J/m² for this one", "LaP ends, before relaxing and in one cell of its face, in LaP, LaP at 3.0 Å", "Ag₃Sn ends, before relaxing and in one cell of its face, in AgSn, Ag₂ at 0.9 Å, Ag₂ at 2.6 Å"], "other_endings": [], "bonding": "shortest distance across 2.53 Å (Ag–P, the film's atom first); contacts within 1.17 times their covalent radii and 0.7 Å of both atoms' shortest: Ag–P 3.6 per nm² at 2.53–2.59 Å, Sn–P 1.8 per nm² at 2.63 Å, Ag–La 7.3 per nm² at 3.23–3.95 Å, Sn–La 1.8 per nm² at 3.29–3.30 Å", "structure": {"cell_A": [[4.278, 4.278, 0.0], [-12.833, 12.833, 0.0], [0.0, 0.0, 51.2]], "symbols": "La P La P La P La P La P La P La P La P La P La P La P La P La P La P La P La P La P La P La P La P La P La P La P La P La P La P La P La P La P La P La P La P La P La P La P La P La P La P La P La P La P La P La P La P La P La P La P La P Sn Ag Ag Ag Ag Ag Ag Sn Sn Ag Ag Ag Ag Ag Ag Sn Sn Ag Ag Ag Ag Ag Ag Sn Sn Ag Ag Ag Ag Ag Ag Sn Sn Ag Ag Ag Ag Ag Ag Sn Sn Ag Ag Ag Ag Ag Ag Sn Sn Ag Ag Ag Ag Ag Ag Sn Sn Ag Ag Ag Ag Ag Ag Sn Sn Ag Ag Ag Ag Ag Ag Sn Sn Ag Ag Ag Ag Ag Ag Sn Sn Ag Ag Ag Ag Ag Ag Sn Sn Ag Ag Ag Ag Ag Ag Sn", "substrate_atoms": 96, "positions_from_the_learned_potential_A": [[-6.41, 10.71, 6.72], [-8.56, 8.56, 6.67], [-8.55, 8.56, 9.66], [-6.42, 10.7, 9.63], [-6.42, 10.69, 12.64], [-4.28, 12.83, 12.64], [-4.28, 12.83, 15.67], [-6.42, 10.69, 15.67], [-6.42, 10.69, 18.69], [-4.28, 12.83, 18.69], [-4.28, 12.83, 21.72], [-6.42, 10.69, 21.72], [-6.44, 10.67, 24.67], [-4.3, 12.81, 24.73], [-4.35, 12.74, 27.69], [-6.49, 10.6, 27.56], [-10.69, 10.71, 6.72], [-8.56, 12.84, 6.67], [-8.55, 12.84, 9.66], [-6.42, 14.98, 9.63], [-6.42, 14.97, 12.64], [-8.56, 12.83, 12.64], [-8.56, 12.83, 15.67], [-6.42, 14.97, 15.67], [-6.42, 14.97, 18.69], [-8.56, 12.83, 18.69], [-8.56, 12.83, 21.72], [-6.42, 14.97, 21.72], [-6.41, 14.96, 24.7], [-8.56, 12.83, 24.72], [-8.56, 12.79, 27.66], [-10.67, 10.71, 27.68], [-2.14, 6.43, 6.72], [-4.28, 4.29, 6.67], [-4.28, 4.29, 9.66], [-2.14, 6.42, 9.63], [-2.14, 6.42, 12.64], [-0.0, 8.56, 12.64], [-0.0, 8.56, 15.67], [-2.14, 6.42, 15.67], [-2.14, 6.42, 18.69], [-0.0, 8.56, 18.69], [-0.0, 8.56, 21.72], [-2.14, 6.42, 21.72], [-2.12, 6.42, 24.67], [-4.27, 4.28, 24.76], [-4.27, 4.3, 27.7], [-2.09, 6.43, 27.61], [-6.41, 6.43, 6.72], [-4.28, 8.56, 6.67], [-4.28, 8.56, 9.66], [-2.14, 10.7, 9.63], [-2.14, 10.69, 12.64], [-4.28, 8.56, 12.64], [-4.28, 8.56, 15.67], [-2.14, 10.69, 15.67], [-2.14, 10.69, 18.69], [-4.28, 8.56, 18.69], [-4.28, 8.56, 21.72], [-2.14, 10.69, 21.72], [-2.14, 10.69, 24.7], [-4.27, 8.54, 24.72], [-4.3, 8.53, 27.66], [-6.39, 6.43, 27.68], [2.14, 2.15, 6.72], [-0.0, 0.01, 6.67], [0.0, 0.01, 9.66], [2.13, 2.14, 9.63], [2.14, 2.14, 12.64], [0.0, 0.0, 12.64], [0.0, 0.0, 15.67], [2.14, 2.14, 15.67], [2.14, 2.14, 18.69], [0.0, 0.0, 18.69], [0.0, 0.0, 21.72], [2.14, 2.14, 21.72], [-10.68, 14.98, 24.68], [-12.82, 12.83, 24.75], [-12.79, 12.82, 27.7], [2.17, 2.18, 27.61], [-2.14, 2.15, 6.72], [-0.0, 4.29, 6.67], [0.0, 4.29, 9.66], [2.13, 6.42, 9.63], [2.14, 6.42, 12.64], [-0.0, 4.28, 12.64], [-0.0, 4.28, 15.67], [2.14, 6.42, 15.67], [2.14, 6.42, 18.69], [-0.0, 4.28, 18.69], [-0.0, 4.28, 21.72], [2.14, 6.42, 21.72], [2.14, 6.4, 24.7], [-0.0, 4.27, 24.72], [-0.03, 4.23, 27.64], [2.14, 6.4, 27.65], [-1.65, 2.59, 44.53], [0.49, 4.72, 44.29], [1.0, 2.02, 43.6], [3.19, 4.21, 43.6], [-0.59, 3.64, 41.85], [1.58, 5.81, 41.84], [-0.04, 0.98, 41.01], [2.1, 3.12, 40.92], [-1.65, 2.58, 39.2], [0.49, 4.72, 39.14], [1.03, 2.05, 38.27], [3.17, 4.19, 38.27], [-0.58, 3.65, 36.55], [1.56, 5.79, 36.56], [-0.04, 0.98, 35.68], [2.1, 3.12, 35.63], [-1.65, 2.58, 33.71], [0.51, 4.74, 33.86], [1.07, 2.09, 33.05], [3.11, 4.18, 33.01], [-0.38, 3.87, 31.2], [1.53, 5.78, 30.06], [-0.08, 1.08, 30.69], [2.12, 2.94, 30.16], [-4.86, 5.79, 44.53], [-2.72, 7.93, 44.29], [-2.21, 5.23, 43.6], [-0.02, 7.42, 43.6], [-3.8, 6.84, 41.85], [-1.63, 9.01, 41.84], [-3.25, 4.19, 41.01], [-1.11, 6.32, 40.92], [-4.85, 5.79, 39.2], [-2.71, 7.93, 39.14], [-2.18, 5.26, 38.27], [-0.04, 7.4, 38.27], [-3.78, 6.86, 36.55], [-1.65, 9.0, 36.56], [-3.25, 4.19, 35.68], [-1.11, 6.33, 35.63], [-4.83, 5.8, 33.88], [-2.75, 7.97, 33.83], [-2.13, 5.31, 33.04], [-0.05, 7.35, 33.01], [-3.83, 6.88, 31.25], [-1.62, 8.93, 31.22], [-3.17, 4.17, 30.68], [-1.31, 6.36, 30.15], [-8.07, 9.0, 44.53], [-5.92, 11.14, 44.29], [-5.42, 8.44, 43.6], [-3.23, 10.63, 43.6], [-7.01, 10.05, 41.85], [-4.84, 12.22, 41.84], [-6.46, 7.4, 41.01], [-4.32, 9.53, 40.92], [-8.06, 9.0, 39.2], [-5.92, 11.14, 39.14], [-5.39, 8.47, 38.27], [-3.25, 10.6, 38.27], [-6.99, 10.07, 36.55], [-4.86, 12.21, 36.56], [-6.46, 7.4, 35.68], [-4.32, 9.54, 35.63], [-8.04, 9.03, 33.99], [-5.92, 11.15, 33.68], [-5.51, 8.48, 32.87], [-3.2, 10.65, 33.03], [-7.0, 10.08, 30.05], [-4.55, 12.52, 31.28], [-6.39, 7.26, 30.12], [-4.32, 9.71, 30.67], [-11.28, 12.21, 44.53], [-9.13, 14.35, 44.29], [-8.62, 11.65, 43.6], [-6.43, 13.84, 43.6], [-10.22, 13.26, 41.85], [-8.05, 15.43, 41.84], [-9.67, 10.6, 41.01], [-7.53, 12.74, 40.92], [-11.27, 12.21, 39.2], [-9.13, 14.35, 39.14], [-8.6, 11.68, 38.27], [-6.46, 13.81, 38.27], [-10.2, 13.28, 36.55], [-8.06, 15.42, 36.56], [-9.67, 10.61, 35.68], [-7.53, 12.74, 35.63], [-11.28, 12.22, 33.87], [-9.12, 14.29, 33.81], [-8.6, 11.52, 32.81], [-6.44, 13.86, 33.03], [-10.19, 13.25, 31.24], [-8.12, 15.47, 31.2], [-9.79, 10.69, 30.11], [-7.35, 12.77, 30.65]], "relaxed_positions_A": [[-6.41, 10.71, 6.72], [-8.56, 8.56, 6.67], [-8.55, 8.56, 9.66], [-6.42, 10.7, 9.63], [-6.42, 10.69, 12.64], [-4.28, 12.83, 12.64], [-4.28, 12.83, 15.67], [-6.42, 10.69, 15.67], [-6.42, 10.69, 18.69], [-4.28, 12.83, 18.69], [-4.28, 12.83, 21.72], [-6.42, 10.69, 21.72], [-6.44, 10.66, 24.69], [-4.31, 12.8, 24.73], [-4.38, 12.72, 27.72], [-6.51, 10.6, 27.56], [-10.69, 10.71, 6.72], [-8.56, 12.84, 6.67], [-8.55, 12.84, 9.66], [-6.42, 14.98, 9.63], [-6.42, 14.97, 12.64], [-8.56, 12.83, 12.64], [-8.56, 12.83, 15.67], [-6.42, 14.97, 15.67], [-6.42, 14.97, 18.69], [-8.56, 12.83, 18.69], [-8.56, 12.83, 21.72], [-6.42, 14.97, 21.72], [-6.41, 14.96, 24.73], [-8.56, 12.84, 24.74], [-8.56, 12.8, 27.71], [-10.67, 10.72, 27.72], [-2.14, 6.43, 6.72], [-4.28, 4.29, 6.67], [-4.28, 4.29, 9.66], [-2.14, 6.42, 9.63], [-2.14, 6.42, 12.64], [0.0, 8.56, 12.64], [0.0, 8.56, 15.67], [-2.14, 6.42, 15.67], [-2.14, 6.42, 18.69], [0.0, 8.56, 18.69], [0.0, 8.56, 21.72], [-2.14, 6.42, 21.72], [-2.13, 6.42, 24.7], [-4.27, 4.29, 24.77], [-4.26, 4.31, 27.73], [-2.08, 6.43, 27.64], [-6.41, 6.43, 6.72], [-4.28, 8.56, 6.67], [-4.28, 8.56, 9.66], [-2.14, 10.7, 9.63], [-2.14, 10.69, 12.64], [-4.28, 8.56, 12.64], [-4.28, 8.56, 15.67], [-2.14, 10.69, 15.67], [-2.14, 10.69, 18.69], [-4.28, 8.56, 18.69], [-4.28, 8.56, 21.72], [-2.14, 10.69, 21.72], [-2.15, 10.7, 24.73], [-4.27, 8.55, 24.74], [-4.3, 8.54, 27.71], [-6.39, 6.43, 27.72], [2.14, 2.15, 6.72], [-0.0, 0.01, 6.67], [0.0, 0.01, 9.66], [2.13, 2.14, 9.63], [2.14, 2.14, 12.64], [0.0, 0.0, 12.64], [0.0, 0.0, 15.67], [2.14, 2.14, 15.67], [2.14, 2.14, 18.69], [0.0, 0.0, 18.69], [0.0, 0.0, 21.72], [2.14, 2.14, 21.72], [-10.68, 14.98, 24.7], [-12.82, 12.84, 24.77], [-12.79, 12.84, 27.73], [2.16, 2.19, 27.64], [-2.14, 2.15, 6.72], [-0.0, 4.29, 6.67], [0.0, 4.29, 9.66], [2.13, 6.42, 9.63], [2.14, 6.42, 12.64], [0.0, 4.28, 12.64], [0.0, 4.28, 15.67], [2.14, 6.42, 15.67], [2.14, 6.42, 18.69], [0.0, 4.28, 18.69], [0.0, 4.28, 21.72], [2.14, 6.42, 21.72], [2.13, 6.41, 24.72], [-0.0, 4.27, 24.72], [-0.03, 4.24, 27.67], [2.14, 6.41, 27.67], [-1.66, 2.59, 44.61], [0.49, 4.73, 44.37], [1.0, 2.03, 43.68], [3.19, 4.22, 43.67], [-0.6, 3.64, 41.92], [1.57, 5.81, 41.92], [-0.05, 0.98, 41.08], [2.09, 3.12, 41.0], [-1.65, 2.59, 39.28], [0.49, 4.73, 39.22], [1.02, 2.06, 38.35], [3.16, 4.19, 38.35], [-0.58, 3.66, 36.63], [1.56, 5.8, 36.63], [-0.05, 0.98, 35.76], [2.09, 3.12, 35.7], [-1.66, 2.58, 33.63], [0.5, 4.74, 33.95], [1.09, 2.1, 33.1], [3.12, 4.16, 33.08], [-0.33, 3.91, 31.25], [1.56, 5.81, 30.07], [-0.08, 1.08, 30.78], [2.11, 2.92, 30.16], [-4.86, 5.8, 44.61], [-2.72, 7.94, 44.37], [-2.21, 5.24, 43.68], [-0.02, 7.43, 43.67], [-3.81, 6.85, 41.92], [-1.64, 9.02, 41.92], [-3.26, 4.19, 41.08], [-1.12, 6.33, 41.0], [-4.86, 5.8, 39.28], [-2.72, 7.93, 39.22], [-2.18, 5.26, 38.35], [-0.04, 7.4, 38.35], [-3.79, 6.87, 36.63], [-1.65, 9.01, 36.63], [-3.25, 4.19, 35.76], [-1.12, 6.33, 35.7], [-4.84, 5.8, 33.89], [-2.77, 7.96, 33.9], [-2.14, 5.33, 33.09], [-0.08, 7.36, 33.07], [-3.82, 6.93, 31.29], [-1.64, 8.94, 31.25], [-3.17, 4.17, 30.77], [-1.33, 6.37, 30.16], [-8.07, 9.01, 44.61], [-5.93, 11.15, 44.37], [-5.42, 8.44, 43.68], [-3.23, 10.64, 43.67], [-7.01, 10.06, 41.92], [-4.85, 12.23, 41.92], [-6.46, 7.4, 41.08], [-4.33, 9.54, 41.0], [-8.07, 9.0, 39.28], [-5.93, 11.14, 39.22], [-5.39, 8.47, 38.35], [-3.25, 10.61, 38.35], [-7.0, 10.07, 36.63], [-4.86, 12.21, 36.63], [-6.46, 7.4, 35.76], [-4.32, 9.54, 35.7], [-8.04, 9.04, 34.05], [-5.92, 11.16, 33.72], [-5.52, 8.47, 32.91], [-3.19, 10.65, 33.09], [-7.0, 10.09, 29.98], [-4.5, 12.59, 31.34], [-6.4, 7.26, 30.16], [-4.38, 9.8, 30.76], [-11.28, 12.22, 44.61], [-9.14, 14.35, 44.37], [-8.63, 11.65, 43.68], [-6.44, 13.84, 43.67], [-10.22, 13.26, 41.92], [-8.05, 15.44, 41.92], [-9.67, 10.61, 41.08], [-7.54, 12.75, 41.0], [-11.28, 12.21, 39.28], [-9.14, 14.35, 39.22], [-8.6, 11.68, 38.35], [-6.46, 13.82, 38.35], [-10.21, 13.28, 36.63], [-8.07, 15.42, 36.63], [-9.67, 10.61, 35.76], [-7.53, 12.75, 35.7], [-11.27, 12.23, 33.89], [-9.11, 14.3, 33.9], [-8.6, 11.53, 32.87], [-6.44, 13.88, 33.09], [-10.15, 13.27, 31.28], [-8.14, 15.44, 31.25], [-9.82, 10.7, 30.16], [-7.27, 12.72, 30.74]], "largest_force_eV_per_A": 0.017}, "notes_on_the_results": {"warnings": ["r²SCAN all but closes LaP's gap, so its edges are less sure.", "The Fermi level has reached r²SCAN's own conduction band, whose carriers hold it back, so the barriers are less sure. The edges are read just behind the relaxed atoms.", "A negative barrier's size isn't reliable, since the edges were corrected after the charge had settled, and the k-mesh misses the band's extremum. It means that there is little or no barrier, and that the other is about the gap.", "The joined cell has rearranged, moving an atom of Ag in Ag₃Sn by 1.3 Å, and another search could end elsewhere."]}, "run_times": ["structure search with the learned potential PET-MAD and D3 (192 atoms): 152 s on 16 vCPUs (Intel Xeon).", "r²SCAN+rVV10 potentials and edges of a bulk crystal in our DFT code (2 atoms): 5 s on 16 vCPUs (AMD EPYC).", "HSE06 band edges of a bulk crystal in our DFT code (2 atoms): 6 s on 16 vCPUs (AMD EPYC).", "r²SCAN+rVV10 relaxation of a slab in our DFT code, 3 runs (96 to 192 atoms): 94 to 3,095 s each on 16 vCPUs (AMD EPYC, Intel Xeon).", "r²SCAN+rVV10 single point of a slab in our DFT code (192 atoms): 570 s on 60 vCPUs (AMD EPYC).", "r²SCAN+rVV10 single point of a slab in our DFT code, 2 runs (96 atoms): 102 to 307 s each on 16 vCPUs (Intel Xeon)."]}